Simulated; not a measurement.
{"material": "R-3m Ba₃As₂O₈(0001) on P2₁/c SrBiO₃(011)", "family": "junctions of semiconductors and insulators", "design": {"substrate": "SrBiO3", "film": "Ba3As2O8", "fit": 1}, "method": "One abrupt interface between two stoichiometric slabs in vacuum, at 0 K, with the film strained to the substrate. Indices are on the axes of each space group's standard setting. Each crystal was relaxed beforehand in r²SCAN+rVV10 in VASP. The learned potential PET-MAD ranked its faces and endings, and with D3 chose the arrangement, and but for magnetic metals and some other magnets set the film's thinning and inner displacements and each slab's far face, which DFT holds as they are. r²SCAN+rVV10 in our DFT code (PAW, 480 eV, dipole correction) relaxed up to 6 Å on each side of the interface, and the same atoms of each slab alone, for up to three pairs of endings. The values are those of the pair with the highest work of separation less the cost of its two cuts, which is the potential's less what the bare slabs gain in DFT. Band edges are those of the unstrained bulk crystals in HSE06, plus any spin–orbit shift from r²SCAN in VASP, lined up by the atoms' potentials in each slab's middle, and followed to the interface along any field there.", "check_against_measurements": {"summary": "The valence offsets were compared with published measurements on 103 pairs, whatever face was measured, and the conduction offsets on 40, many of them derived from measured gaps. They were 0.91 and 0.93 eV off (root mean square). Half of the valence offsets were within 0.38 eV, but 19 missed by over 1 eV, and the worst by 3.9 eV. Sorted afterwards, those with a face that is said to be made neutral by a partly filled plane, or with a warning of a field, did no better than predicting no change, and those with a gap of over 6 eV were about 1.2 eV off. The work and the dipole are unchecked. About a fifth of the library was added after this comparison: most of its magnets, ordered alloys and semimetals, every crystal of over 24 atoms, and those with Pr, Nd or a noble gas.", "properties": {"valence offset": {"bar": "missed, with a mean error in a change of 0.92 eV, against a bar of 0.35 and 1.76 for predicting no change", "least_change_taken_as_resolved": "0.95 eV"}, "conduction offset": {"bar": "missed, with a mean error in a change of 0.70 eV, against a bar of 0.35 and 1.42 for predicting no change", "least_change_taken_as_resolved": "0.95 eV"}}}, "known_limit": "Our DFT code often warns that a k-mesh, which is shifted off Γ, lacks the crystal's symmetry. For 107 bulk crystals with that warning, the HSE06 gaps were within 0.1 eV of VASP's. Its effect on the slabs is untested.", "warnings": ["Spin–orbit coupling may close or invert SrBiO₃'s gap, which these edges don't allow for, so they may be out by a few tenths of an eV.", "Nothing tests how far the two crystals would react in time, or whether this interface could be grown. Other faces, endings or oxygen contents can give very different values."], "caution": "Some of these results are doubtful; see the notes after them.", "substrate": {"formula": "SrBiO3", "space_group": "P2_1/c", "lattice_lengths_A": [5.937, 6.121, 10.35], "face": "(011)", "cells_in_the_ending": 1, "outer_planes_before_relaxing": "Bi, SrO at 0.9 Å, O₃ at 1.2 Å, SrO₂ at 1.6 Å (the cut goes through a plane of Bi₂, and leaves it partly filled, with Bi)", "on_the_relaxed_bare_face": "each element's outermost atom lies at a depth of 0.0 Å for Bi, 0.6 Å for O and 0.9 Å for Sr", "hse06_gap_eV": 1.09, "r2scan_rvv10_gap_without_spin_orbit_coupling_eV": 0.68, "spin_orbit_coupling_included": true, "bare_ionisation_energy_eV": 4.19, "bare_electron_affinity_eV": 3.1}, "film": {"formula": "Ba3As2O8", "space_group": "R-3m", "lattice_lengths_A": [5.752, 5.752, 21.204], "face": "(0001)", "cells_in_the_ending": 1, "outer_planes_before_relaxing": "Ba, O₃ at 0.6 Å, As at 1.1 Å, BaO₂ at 2.7 Å", "on_the_relaxed_bare_face": "each element's outermost atom lies at a depth of 0.0 Å for Ba, 0.3 Å for O and 1.0 Å for As", "note": "The lattice lengths are the unstrained crystal's, and the bare levels the strained film's.", "hse06_gap_eV": 6.27, "r2scan_rvv10_gap_without_spin_orbit_coupling_eV": 5.1, "spin_orbit_coupling_included": true, "bare_ionisation_energy_eV": 5.82, "bare_electron_affinity_eV": -0.45}, "fit": "2 cells of Ba₃As₂O₈(0001) on 1 of SrBiO₃(011), with [1-210] along [100], in 62.1 Å² and 178 atoms; the film is strained by +5.0% and +3.2% in the plane and −2.2% along its normal", "values": {"valence_offset_eV": -2.52, "conduction_offset_eV": 2.66, "work_of_separation_J_per_m2": 1.08, "shortest_distance_across_A": 2.51, "interface_dipole_eV": -0.89, "alignment": "straddling (type I), with the lower conduction edge in SrBiO₃ and the higher valence edge in SrBiO₃"}, "standard_errors": {}, "definitions": {"valence_offset_eV": "The film's valence edge less the substrate's.", "conduction_offset_eV": "The film's conduction edge less the substrate's.", "work_of_separation_J_per_m2": "The energy to part the interface into two relaxed slabs, with the film still strained.", "shortest_distance_across_A": "The shortest distance between an atom of the substrate and one of the film.", "interface_dipole_eV": "How far joining raises the film's levels against the substrate's, from where a common vacuum level puts them."}, "search": ["the learned potential PET-MAD, with D3's dispersion, relaxed 32 placings, and has a work of separation of 1.11 J/m² for this one", "SrBiO₃ ends, before relaxing and in one cell of its face, in Bi, SrO at 0.9 Å, O₃ at 1.2 Å, SrO₂ at 1.6 Å (the cut goes through a plane of Bi₂, and leaves it partly filled, with Bi)", "Ba₃As₂O₈ ends, before relaxing and in one cell of its face, in Ba, O₃ at 0.6 Å, As at 1.1 Å, BaO₂ at 2.7 Å"], "other_endings": [], "bonding": "shortest distance across 2.51 Å (Ba–O, the film's atom first); contacts within 1.17 times their covalent radii and 0.7 Å of both atoms' shortest: Ba–O 6.4 per nm² at 2.51–3.17 Å, O–Sr 3.2 per nm² at 2.74–2.90 Å, As–Sr 1.6 per nm² at 3.41 Å", "structure": {"cell_A": [[5.937, 0.0, 0.0], [-0.0, 10.457, 0.0], [0.0, 0.0, 60.48]], "symbols": "Bi O Sr O O O Sr O O Bi Bi O O Sr O O O Sr O Bi Bi O Sr O O O Sr O O Bi Bi O O Sr O O O Sr O Bi Bi O Sr O O O Sr O O Bi Bi O O Sr O O O Sr O Bi Bi O Sr O O O Sr O O Bi Bi O O Sr O O O Sr O Bi Bi O Sr O O O Sr O O Bi Bi O O Sr O O O Sr O Bi Ba O O O As O Ba O As O O O Ba Ba O O O As O Ba O As O O O Ba Ba O O O As O Ba O As O O O Ba Ba O O O As O Ba O As O O O Ba Ba O O O As O Ba O As O O O Ba Ba O O O As O Ba O As O O O Ba", "substrate_atoms": 100, "positions_from_the_learned_potential_A": [[2.87, 5.61, 7.87], [4.18, 4.19, 8.57], [3.03, 1.82, 8.91], [3.54, 7.27, 8.87], [1.29, 9.56, 9.11], [4.26, 10.22, 9.1], [5.91, 7.58, 9.35], [0.68, 2.35, 9.1], [1.33, 5.38, 9.25], [2.96, 9.07, 10.14], [5.84, 3.9, 10.13], [4.31, 2.64, 10.88], [5.21, 5.64, 11.06], [5.9, 0.49, 10.86], [1.85, 7.75, 11.38], [4.66, 8.67, 11.39], [2.43, 0.22, 11.48], [2.8, 5.45, 11.63], [1.18, 3.47, 11.76], [3.0, 2.06, 12.63], [5.91, 7.31, 12.69], [4.83, 0.92, 13.39], [3.05, 9.22, 13.61], [3.58, 4.03, 13.71], [1.25, 5.85, 13.9], [4.08, 6.94, 13.96], [0.08, 3.62, 14.12], [0.62, 8.96, 14.13], [1.72, 1.33, 14.41], [2.97, 5.52, 15.1], [0.0, 0.29, 15.1], [4.22, 9.71, 15.79], [5.32, 2.08, 16.08], [5.86, 7.41, 16.09], [1.86, 4.09, 16.24], [4.69, 5.19, 16.31], [2.35, 7.01, 16.49], [2.89, 1.82, 16.59], [1.11, 10.12, 16.81], [2.97, 8.96, 17.58], [0.0, 3.73, 17.58], [4.83, 7.8, 18.35], [3.05, 5.63, 18.58], [3.58, 0.45, 18.68], [1.25, 2.27, 18.86], [4.08, 3.36, 18.93], [0.08, 0.04, 19.08], [0.62, 5.38, 19.09], [1.72, 8.2, 19.37], [2.97, 1.94, 20.06], [-0.0, 7.16, 20.06], [4.22, 6.13, 20.76], [5.32, 8.95, 21.04], [5.86, 3.83, 21.05], [1.86, 0.51, 21.2], [4.69, 1.61, 21.27], [2.35, 3.42, 21.45], [2.89, 8.7, 21.55], [1.11, 6.53, 21.77], [2.97, 5.37, 22.55], [0.0, 0.15, 22.55], [4.83, 4.21, 23.32], [3.05, 2.05, 23.54], [3.58, 7.32, 23.64], [1.25, 9.14, 23.82], [4.08, 10.24, 23.89], [0.08, 6.92, 24.04], [0.62, 1.8, 24.05], [1.72, 4.62, 24.33], [2.97, 8.81, 25.03], [-0.0, 3.58, 25.03], [4.22, 2.54, 25.72], [5.32, 5.37, 26.0], [5.86, 0.25, 26.01], [1.86, 7.39, 26.16], [4.69, 8.48, 26.23], [2.35, 10.3, 26.42], [2.89, 5.11, 26.52], [1.11, 2.95, 26.74], [2.96, 1.8, 27.47], [5.93, 7.0, 27.54], [4.89, 0.81, 28.29], [3.02, 8.91, 28.63], [3.62, 3.78, 28.63], [1.32, 5.5, 28.64], [4.09, 6.7, 29.0], [0.08, 3.32, 28.93], [0.57, 8.69, 28.94], [1.72, 1.05, 29.21], [2.92, 5.23, 30.0], [0.03, 0.03, 29.92], [4.29, 9.61, 30.7], [5.38, 1.86, 31.17], [5.78, 7.4, 31.1], [1.84, 3.59, 30.98], [4.72, 4.98, 31.25], [2.11, 6.47, 31.38], [2.95, 1.17, 31.4], [1.18, 9.84, 31.49], [0.1, 3.59, 32.28], [0.05, 3.58, 52.61], [4.39, 1.07, 52.2], [1.61, 1.09, 52.2], [3.01, 3.47, 52.14], [3.01, 1.86, 51.61], [0.04, 3.63, 50.23], [0.04, 0.13, 50.18], [3.0, 1.79, 49.92], [0.04, 3.61, 48.54], [1.59, 9.62, 48.01], [4.43, 9.62, 48.01], [0.04, 2.0, 48.01], [3.01, 1.88, 47.43], [0.04, 0.1, 45.87], [1.46, 2.82, 45.28], [4.55, 2.83, 45.28], [3.01, 10.44, 45.28], [0.04, 3.6, 44.72], [0.04, 0.15, 43.35], [3.01, 1.86, 43.19], [3.01, 8.8, 43.03], [0.04, 0.13, 41.66], [4.56, 0.9, 41.1], [1.46, 0.9, 41.1], [0.04, 8.97, 41.1], [0.04, 3.62, 40.52], [3.01, 1.85, 38.96], [1.48, 9.77, 38.31], [4.62, 9.76, 38.46], [0.07, 1.73, 38.39], [0.05, 0.11, 37.85], [2.92, 1.77, 36.4], [0.12, 3.56, 36.27], [5.83, 0.11, 36.17], [3.01, 1.88, 34.73], [1.52, 2.44, 34.1], [4.26, 2.91, 34.2], [3.23, 0.36, 34.0], [0.03, 10.38, 33.65], [3.01, 8.81, 52.61], [1.42, 6.3, 52.2], [4.58, 6.32, 52.2], [0.05, 8.7, 52.14], [0.04, 7.08, 51.61], [3.01, 8.86, 50.23], [3.01, 5.36, 50.18], [0.04, 7.02, 49.92], [3.01, 8.84, 48.54], [4.56, 4.39, 48.01], [1.46, 4.39, 48.01], [3.01, 7.23, 48.01], [0.04, 7.11, 47.43], [3.01, 5.33, 45.87], [4.43, 8.05, 45.28], [1.59, 8.06, 45.28], [0.04, 5.21, 45.28], [3.01, 8.83, 44.72], [3.01, 5.38, 43.35], [0.04, 7.09, 43.19], [0.04, 3.57, 43.03], [3.01, 5.36, 41.66], [1.59, 6.13, 41.1], [4.43, 6.13, 41.1], [3.01, 3.75, 41.1], [3.01, 8.85, 40.52], [0.04, 7.08, 38.96], [4.38, 4.54, 38.32], [1.58, 4.51, 38.45], [2.93, 6.95, 38.31], [2.95, 5.32, 37.81], [5.52, 7.18, 36.41], [3.23, 8.94, 36.24], [2.78, 5.19, 36.15], [0.09, 7.08, 34.81], [4.84, 7.82, 33.82], [1.55, 7.88, 34.52], [0.2, 5.46, 34.29], [3.08, 5.61, 33.64]], "relaxed_positions_A": [[2.87, 5.61, 7.87], [4.18, 4.19, 8.57], [3.03, 1.82, 8.91], [3.54, 7.27, 8.87], [1.29, 9.56, 9.11], [4.26, 10.22, 9.1], [5.91, 7.58, 9.35], [0.68, 2.35, 9.1], [1.33, 5.38, 9.25], [2.96, 9.07, 10.14], [5.84, 3.9, 10.13], [4.31, 2.64, 10.88], [5.21, 5.64, 11.06], [5.9, 0.49, 10.86], [1.85, 7.75, 11.38], [4.66, 8.67, 11.39], [2.43, 0.22, 11.48], [2.8, 5.45, 11.63], [1.18, 3.47, 11.76], [3.0, 2.06, 12.63], [5.91, 7.31, 12.69], [4.83, 0.92, 13.39], [3.05, 9.22, 13.61], [3.58, 4.03, 13.71], [1.25, 5.85, 13.9], [4.08, 6.94, 13.96], [0.08, 3.62, 14.12], [0.62, 8.96, 14.13], [1.72, 1.33, 14.41], [2.97, 5.52, 15.1], [0.0, 0.29, 15.1], [4.22, 9.71, 15.79], [5.32, 2.08, 16.08], [5.86, 7.41, 16.09], [1.86, 4.09, 16.24], [4.69, 5.19, 16.31], [2.35, 7.01, 16.49], [2.89, 1.82, 16.59], [1.11, 10.12, 16.81], [2.97, 8.96, 17.58], [0.0, 3.73, 17.58], [4.83, 7.8, 18.35], [3.05, 5.63, 18.58], [3.58, 0.45, 18.68], [1.25, 2.27, 18.86], [4.08, 3.36, 18.93], [0.08, 0.04, 19.08], [0.62, 5.38, 19.09], [1.72, 8.2, 19.37], [2.97, 1.94, 20.06], [0.0, 7.16, 20.06], [4.22, 6.13, 20.76], [5.32, 8.95, 21.04], [5.86, 3.83, 21.05], [1.86, 0.51, 21.2], [4.69, 1.61, 21.27], [2.35, 3.42, 21.45], [2.89, 8.7, 21.55], [1.11, 6.53, 21.77], [2.97, 5.37, 22.55], [0.0, 0.15, 22.55], [4.83, 4.21, 23.32], [3.05, 2.05, 23.54], [3.58, 7.32, 23.64], [1.25, 9.14, 23.82], [4.08, 10.24, 23.89], [0.08, 6.92, 24.04], [0.62, 1.8, 24.05], [1.72, 4.62, 24.33], [2.97, 8.81, 25.03], [0.0, 3.58, 25.03], [4.22, 2.54, 25.72], [5.32, 5.37, 26.0], [5.86, 0.25, 26.01], [1.86, 7.39, 26.16], [4.69, 8.48, 26.23], [2.35, 10.3, 26.42], [2.89, 5.11, 26.52], [1.11, 2.95, 26.74], [2.96, 1.8, 27.47], [5.94, 7.0, 27.54], [4.88, 0.8, 28.3], [3.02, 8.92, 28.61], [3.62, 3.78, 28.63], [1.31, 5.48, 28.63], [4.08, 6.71, 29.02], [0.08, 3.31, 28.92], [0.57, 8.68, 28.94], [1.72, 1.05, 29.21], [2.92, 5.22, 30.0], [0.04, 0.02, 29.93], [4.29, 9.6, 30.7], [5.39, 1.86, 31.19], [5.75, 7.39, 31.1], [1.83, 3.56, 30.96], [4.71, 4.97, 31.25], [2.07, 6.43, 31.4], [2.95, 1.16, 31.4], [1.19, 9.82, 31.49], [0.1, 3.6, 32.27], [0.05, 3.58, 52.61], [4.39, 1.08, 52.19], [1.61, 1.1, 52.2], [3.02, 3.48, 52.14], [3.01, 1.86, 51.6], [0.04, 3.64, 50.23], [0.04, 0.14, 50.17], [3.01, 1.8, 49.91], [0.04, 3.62, 48.53], [1.59, 9.62, 48.0], [4.43, 9.62, 48.01], [0.04, 2.01, 48.01], [3.01, 1.88, 47.42], [0.04, 0.11, 45.86], [1.46, 2.83, 45.28], [4.55, 2.84, 45.28], [3.01, 10.44, 45.27], [0.04, 3.6, 44.72], [0.04, 0.16, 43.35], [3.01, 1.87, 43.18], [3.01, 8.81, 43.02], [0.04, 0.13, 41.65], [4.56, 0.91, 41.09], [1.46, 0.91, 41.09], [0.04, 8.98, 41.1], [0.04, 3.63, 40.51], [3.01, 1.85, 38.95], [1.49, 9.78, 38.31], [4.63, 9.77, 38.47], [0.08, 1.74, 38.39], [0.06, 0.12, 37.85], [2.93, 1.76, 36.4], [0.12, 3.58, 36.27], [5.84, 0.11, 36.17], [3.01, 1.88, 34.73], [1.52, 2.44, 34.11], [4.26, 2.91, 34.2], [3.23, 0.36, 34.0], [0.03, 10.39, 33.64], [3.02, 8.81, 52.61], [1.43, 6.3, 52.19], [4.58, 6.33, 52.2], [0.05, 8.71, 52.14], [0.04, 7.09, 51.6], [3.01, 8.87, 50.23], [3.01, 5.37, 50.17], [0.04, 7.03, 49.91], [3.01, 8.85, 48.53], [4.56, 4.39, 48.0], [1.46, 4.39, 48.01], [3.01, 7.24, 48.01], [0.04, 7.11, 47.42], [3.01, 5.34, 45.86], [4.43, 8.06, 45.28], [1.59, 8.06, 45.28], [0.04, 5.22, 45.27], [3.01, 8.83, 44.72], [3.01, 5.39, 43.35], [0.04, 7.1, 43.18], [0.04, 3.58, 43.02], [3.01, 5.36, 41.65], [1.59, 6.14, 41.09], [4.43, 6.14, 41.09], [3.01, 3.75, 41.1], [3.01, 8.85, 40.51], [0.04, 7.08, 38.95], [4.38, 4.54, 38.32], [1.58, 4.52, 38.45], [2.93, 6.96, 38.3], [2.95, 5.32, 37.81], [5.51, 7.18, 36.41], [3.25, 8.97, 36.23], [2.78, 5.18, 36.15], [0.1, 7.09, 34.81], [4.85, 7.83, 33.82], [1.55, 7.88, 34.54], [0.2, 5.47, 34.3], [3.09, 5.64, 33.64]], "largest_force_eV_per_A": 0.014}, "notes_on_the_results": {"warnings": ["SrBiO₃'s bare levels, and so the dipole, are those of its partly filled plane, and may be far from a real surface's. So may the line-up, where the crystals hardly bond.", "In the slab of Ba₃As₂O₈, the elements' potentials have shifted from the bulk's by amounts that differ by 0.30 eV, and their mean places its edges."]}, "run_times": ["structure search with the learned potential PET-MAD and D3 (178 atoms): 812 s on 16 vCPUs (AMD EPYC).", "r²SCAN+rVV10 potentials and edges of a bulk crystal in our DFT code, 2 runs (13 to 20 atoms): 8 to 9 s each on 16 vCPUs (AMD EPYC).", "HSE06 band edges of a bulk crystal in our DFT code (20 atoms): 9 s on 60 vCPUs (AMD EPYC).", "HSE06 band edges of a bulk crystal in our DFT code (13 atoms): 15 s on 16 vCPUs (AMD EPYC).", "r²SCAN+rVV10 relaxation of a slab in our DFT code, 3 runs (78 to 178 atoms): 104 to 874 s each on 16 vCPUs (AMD EPYC, Intel Xeon).", "r²SCAN+rVV10 single point of a slab in our DFT code, 3 runs (78 to 178 atoms): 37 to 380 s each on 16 vCPUs (Intel Xeon)."]}